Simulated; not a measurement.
{"material": "Cmcm Pd₃S(001) on Fd-3m Bi₂Sn₂O₇(110)", "family": "metals on semiconductors and insulators", "design": {"substrate": "Bi2Sn2O7", "film": "Pd3S", "fit": 1}, "method": "One abrupt interface between two stoichiometric slabs in vacuum, at 0 K, with the film strained to the substrate. Indices are on the axes of each space group's standard setting. Each crystal was relaxed beforehand in r²SCAN+rVV10 in VASP. The learned potential PET-MAD ranked its faces and endings, and with D3 chose the arrangement, and but for magnetic metals and some other magnets set the film's thinning and inner displacements and each slab's far face, which DFT holds as they are. r²SCAN+rVV10 in our DFT code (PAW, 480 eV, dipole correction) relaxed up to 6 Å on each side of the interface, and the same atoms of each slab alone, for up to three pairs of endings. The values are those of the pair with the highest work of separation less the cost of its two cuts, which is the potential's less what the bare slabs gain in DFT. That pair's bare film is then compared, by its shape, with a table, made once beforehand, of the substrates that this library's calculations relaxed for the same cut of its face. Here the most like of them lies clearly above the lowest in a cell that tiles this one, of those with no more paired anions. So the film is also started from that lowest slab, strained to fit, and relaxed and run in the same way as the search's. It ends 0.19 J/m² lower, so the work of separation, the film's bare levels and the dipole are that film's. Band edges are those of the unstrained bulk crystals in HSE06, plus any spin–orbit shift, lined up by the atoms' potentials in each slab's middle, and followed to the interface along any field there. The spin–orbit shifts of Bi₂Sn₂O₇ are HSE06's own, on that build. They're how far the whole zone's edges move, against the mean potential, when the coupling is turned on.", "check_against_measurements": {"summary": "The barriers were compared with published measurements on 249 pairs, whatever face was measured and with a pair's two barriers related by its measured gap, and were 0.45 eV off for electrons and 0.53 for holes (root mean square), with the largest misses on wide gaps. Their differences between two substrates under one metal beat predicting none, though for electrons only narrowly without the gaps of over 5 eV, but those between two metals on one substrate didn't: they were 0.44 eV off against 0.38, though 70% of those measured at 0.2 eV or more had the right sign. The works were compared with those of 62 pairs, mostly from liquid drops on ceramics or glass and then raised by 28% (the median by which the solid metals' calculated surface energies exceed their liquids' measured surface tensions), and were 0.76 J/m² too high on average, most of all on nitrides, SiC and diamond, and their differences were worse than predicting none (1.04 against 0.54 J/m²). The dipole is unchecked. Where two metals' barriers were calculated to differ by 0.65 eV or more, the measured difference was typically a third of that, so a ranking of metals is the calculation's, and may not hold in real contacts. The 25 electron barriers that were calculated at 0.6 eV or less, with 1.5 eV or more for holes, were 0.5 eV too low on average. About a fifth of the library was added after this comparison: most of its magnets, ordered alloys and semimetals, every crystal of over 24 atoms, and those with Pr, Nd or a noble gas. Eleven electron barriers with those metals, seven of them Cr's, were then 0.77 eV off, or 0.43 without Cr on BN, which was 2.2 eV too low. Three more were stopped unfinished.", "properties": {"electron barrier": {"bar": "missed, with an error in a change of substrate of 0.63 eV, against a bar of 0.40 and 1.31 for predicting no change", "least_change_taken_as_resolved": "0.65 eV"}, "hole barrier": {"bar": "missed, with an error in a change of substrate of 0.80 eV, against a bar of 0.40 and 1.71 for predicting no change", "least_change_taken_as_resolved": "0.8 eV"}}, "failed": {"a barrier's change between two metals on one substrate": "an error of 0.44 eV, against a bar of 0.40 and 0.38 for predicting no change", "work of separation": "an error in a change of 1.04 J/m², against a bar of 0.45 and 0.54 for predicting no change"}}, "known_limit": "Against measurements of liquid metals on crystals with a gap, this method's works of separation did worse than predicting no change. They are those of ideal, clean faces, and can be many times the measured ones, above all on diamond, SiC and nitrides. Our DFT code often warns that a k-mesh, which is shifted off Γ, lacks the crystal's symmetry. For 107 bulk crystals with that warning, the HSE06 gaps were within 0.1 eV of VASP's. Its effect on the slabs is untested.", "warnings": ["Nothing tests how far the two crystals would react in time, or whether this interface could be grown. Other faces, endings or oxygen contents can give very different values."], "caution": "Some of these results are doubtful; see the notes after them.", "substrate": {"formula": "Bi2Sn2O7", "space_group": "Fd-3m", "lattice_lengths_A": [10.61, 10.61, 10.61], "face": "(110)", "cells_in_the_ending": 1, "outer_planes_before_relaxing": "O₂, BiSn at 0.3 Å, O₂ at 0.7 Å, Bi₂Sn₂O₆ at 2.2 Å (the cut goes through a plane of O₄, and leaves it partly filled, with O₂)", "on_the_relaxed_bare_face": "each element's outermost atom lies at a depth of 0.0 Å for O, 0.4 Å for Bi and 0.6 Å for Sn", "hse06_gap_eV": 3.37, "r2scan_rvv10_gap_without_spin_orbit_coupling_eV": 3.09, "spin_orbit_coupling_included": true, "bare_ionisation_energy_eV": 7.22, "bare_electron_affinity_eV": 3.85}, "film": {"formula": "Pd3S", "space_group": "Cmcm", "lattice_lengths_A": [7.367, 5.358, 6.299], "face": "(001)", "cells_in_the_ending": 1, "outer_planes_before_relaxing": "Pd, Pd₂S at 1.6 Å", "on_the_relaxed_bare_face": "each element's outermost atom lies at a depth of 0.0 Å for S and 0.5 Å for Pd", "note": "The lattice lengths are the unstrained crystal's, and the bare levels the strained film's.", "bare_work_function_eV": 5.24}, "fit": "4 cells of Pd₃S(001) on 1 of Bi₂Sn₂O₇(110), with [100] along [1-10], in 79.6 Å² and 174 atoms; the film is strained by +1.8% and −1.0% in the plane and −1.2% along its normal", "values": {"electron_barrier_eV": 0.91, "hole_barrier_eV": 2.46, "work_of_separation_J_per_m2": null, "shortest_distance_across_A": 2.16, "interface_dipole_eV": 0.49}, "standard_errors": {}, "definitions": {"electron_barrier_eV": "The substrate's conduction edge less the Fermi level.", "hole_barrier_eV": "The Fermi level less the substrate's valence edge.", "work_of_separation_J_per_m2": "The energy to part the interface into two relaxed slabs, with the film still strained.", "shortest_distance_across_A": "The shortest distance between an atom of the substrate and one of the film.", "interface_dipole_eV": "How far joining raises the film's levels against the substrate's, from where a common vacuum level puts them."}, "search": ["Bi₂Sn₂O₇ ends, before relaxing and in one cell of its face, in O₂, BiSn at 0.3 Å, O₂ at 0.7 Å, Bi₂Sn₂O₆ at 2.2 Å (the cut goes through a plane of O₄, and leaves it partly filled, with O₂)", "Pd₃S ends, before relaxing and in one cell of its face, in Pd, Pd₂S at 1.6 Å"], "other_endings": ["with Pd₃S ending in Pd₂S, Pd at 1.6 Å, the search's own cells rank 0.33 J/m² behind in the same DFT, and that pair was taken no further"], "bonding": "shortest distance across 2.16 Å (Pd–O, the film's atom first); contacts within 1.17 times their covalent radii and 0.7 Å of both atoms' shortest: Pd–O 3.8 per nm² at 2.16–2.17 Å, Pd–Sn 2.5 per nm² at 2.67–2.90 Å, Pd–Bi 2.5 per nm² at 2.76–3.11 Å", "structure": {"cell_A": [[7.503, 0.0, 0.0], [0.0, 10.61, 0.0], [0.0, 0.0, 46.08]], "symbols": "O O Bi Sn O O Bi Bi Sn Sn O O O O O O O O O O Bi Bi Sn Sn O O O O Bi Bi Sn Sn O O O O O O O O O O Bi Bi Sn Sn O O O O Bi Bi Sn Sn O O O O O O O O O O Bi Bi Sn Sn O O O O Bi Bi Sn Sn O O O O O O O O O O Bi Bi Sn Sn O O O O Bi Bi Sn Sn O O O O O O O O Bi Sn O O Pd Pd S Pd Pd Pd S Pd Pd Pd S Pd Pd Pd S Pd Pd Pd S Pd Pd Pd S Pd Pd Pd S Pd Pd Pd S Pd Pd Pd S Pd Pd Pd S Pd Pd Pd S Pd Pd Pd S Pd Pd Pd S Pd Pd Pd S Pd Pd Pd S Pd Pd Pd S Pd", "substrate_atoms": 110, "positions_from_the_learned_potential_A": [[5.67, 8.4, 7.16], [1.16, 7.92, 7.09], [3.98, 9.72, 7.48], [7.35, 9.35, 7.64], [1.33, 0.12, 7.84], [5.92, 0.25, 7.9], [1.62, 6.99, 8.92], [5.4, 6.33, 9.59], [1.73, 1.24, 9.45], [5.66, 1.37, 9.56], [3.43, 8.52, 9.15], [7.38, 5.56, 9.51], [7.47, 2.26, 9.46], [3.71, 0.93, 9.04], [0.13, 8.5, 9.48], [4.08, 4.67, 9.37], [1.6, 10.59, 11.01], [2.17, 2.69, 10.84], [5.25, 2.57, 11.09], [5.96, 10.57, 10.95], [0.25, 4.08, 11.18], [3.64, 9.12, 11.38], [7.49, 9.26, 11.36], [3.76, 3.96, 11.25], [5.96, 7.95, 11.67], [5.23, 5.38, 11.63], [2.2, 5.23, 11.7], [1.6, 8.02, 11.7], [5.63, 1.33, 13.19], [1.88, 1.33, 13.19], [5.63, 6.63, 13.19], [1.88, 6.63, 13.19], [0.0, 2.65, 13.19], [3.75, 0.0, 13.19], [3.75, 7.49, 13.19], [0.0, 5.77, 13.19], [3.75, 3.12, 13.19], [0.0, 10.15, 13.19], [5.3, 5.31, 14.74], [5.95, 7.96, 14.74], [1.55, 7.96, 14.74], [2.2, 5.31, 14.74], [3.75, 9.28, 15.07], [0.0, 3.98, 15.07], [3.75, 3.98, 15.07], [0.0, 9.28, 15.07], [2.2, 2.65, 15.39], [1.55, 0.0, 15.39], [5.95, 0.0, 15.39], [5.3, 2.65, 15.39], [1.88, 6.63, 16.94], [5.63, 6.63, 16.94], [1.88, 1.33, 16.94], [5.63, 1.33, 16.94], [3.75, 7.96, 16.94], [0.0, 5.31, 16.94], [0.0, 2.19, 16.94], [3.75, 0.46, 16.94], [0.0, 8.42, 16.94], [3.75, 4.84, 16.94], [1.55, 0.0, 18.49], [2.2, 2.65, 18.49], [5.3, 2.65, 18.49], [5.95, 0.0, 18.49], [0.0, 3.98, 18.82], [3.75, 9.28, 18.82], [0.0, 9.28, 18.82], [3.75, 3.98, 18.82], [5.95, 7.96, 19.14], [5.3, 5.31, 19.14], [2.2, 5.31, 19.14], [1.55, 7.96, 19.14], [5.82, 1.15, 20.58], [2.06, 1.59, 20.72], [5.64, 6.6, 20.69], [1.83, 6.62, 20.66], [0.13, 2.63, 20.72], [3.92, 10.51, 20.75], [3.75, 7.45, 20.73], [7.49, 5.76, 20.69], [3.64, 3.23, 20.76], [7.38, 10.13, 20.7], [5.32, 5.24, 22.21], [5.9, 7.99, 22.21], [1.49, 7.98, 22.16], [2.25, 5.4, 22.27], [3.83, 9.07, 22.44], [7.24, 4.06, 22.75], [3.73, 4.04, 22.72], [7.48, 9.28, 22.56], [2.27, 2.61, 22.9], [1.54, 10.52, 23.03], [5.91, 0.02, 22.87], [5.31, 2.81, 23.21], [2.05, 6.44, 24.26], [5.82, 6.9, 24.83], [1.8, 1.34, 24.37], [5.72, 1.26, 24.43], [4.13, 8.43, 24.74], [0.14, 5.49, 24.41], [0.01, 2.25, 24.51], [3.74, 0.95, 24.92], [7.34, 8.49, 24.45], [3.47, 4.87, 24.56], [1.49, 0.23, 26.08], [6.07, 0.03, 25.97], [3.6, 9.71, 26.36], [0.09, 9.3, 26.31], [6.37, 7.66, 26.78], [1.82, 8.24, 26.55], [0.4, 8.66, 38.69], [3.3, 8.66, 38.68], [1.85, 10.43, 38.99], [5.6, 9.36, 37.32], [3.31, 10.13, 35.77], [0.38, 10.12, 35.76], [1.85, 8.34, 35.73], [5.59, 9.31, 34.19], [0.38, 8.51, 32.66], [3.31, 8.51, 32.68], [1.84, 10.3, 32.63], [5.58, 9.36, 31.13], [3.28, 10.11, 29.51], [0.46, 10.08, 29.48], [1.88, 8.29, 29.65], [5.7, 9.15, 28.2], [0.4, 3.35, 38.69], [3.3, 3.35, 38.68], [1.85, 5.12, 38.99], [5.6, 4.06, 37.32], [3.31, 4.82, 35.77], [0.38, 4.82, 35.76], [1.85, 3.04, 35.73], [5.59, 4.0, 34.19], [0.36, 3.2, 32.62], [3.32, 3.19, 32.65], [1.85, 4.93, 32.69], [5.56, 4.02, 31.03], [3.29, 4.81, 29.44], [0.42, 4.77, 29.52], [1.88, 3.0, 29.42], [5.68, 3.91, 28.01], [4.15, 0.7, 38.69], [7.05, 0.7, 38.68], [5.6, 2.47, 38.99], [1.85, 1.41, 37.32], [7.06, 2.17, 35.77], [4.13, 2.17, 35.76], [5.6, 0.39, 35.73], [1.84, 1.35, 34.19], [4.12, 0.56, 32.67], [7.07, 0.56, 32.65], [5.6, 2.34, 32.61], [1.86, 1.37, 31.06], [7.06, 2.11, 29.59], [4.11, 2.13, 29.44], [5.58, 0.37, 29.5], [1.71, 1.47, 27.86], [4.15, 6.01, 38.69], [7.05, 6.01, 38.68], [5.6, 7.78, 38.99], [1.85, 6.71, 37.32], [7.06, 7.47, 35.77], [4.13, 7.47, 35.76], [5.6, 5.69, 35.73], [1.84, 6.66, 34.19], [4.14, 5.85, 32.66], [7.05, 5.84, 32.63], [5.6, 7.63, 32.64], [1.87, 6.59, 31.15], [7.06, 7.38, 29.83], [4.13, 7.42, 29.68], [5.59, 5.64, 29.4], [1.78, 6.75, 28.08]], "relaxed_positions_A": [[5.67, 8.4, 7.16], [1.16, 7.92, 7.09], [3.98, 9.72, 7.48], [7.35, 9.35, 7.64], [1.33, 0.12, 7.84], [5.92, 0.25, 7.9], [1.62, 6.99, 8.92], [5.4, 6.33, 9.59], [1.73, 1.24, 9.45], [5.66, 1.37, 9.56], [3.43, 8.52, 9.15], [7.38, 5.56, 9.51], [7.47, 2.26, 9.46], [3.71, 0.93, 9.04], [0.13, 8.5, 9.48], [4.08, 4.67, 9.37], [1.6, 10.59, 11.01], [2.17, 2.69, 10.84], [5.25, 2.57, 11.09], [5.96, 10.57, 10.95], [0.25, 4.08, 11.18], [3.64, 9.12, 11.38], [7.49, 9.26, 11.36], [3.76, 3.96, 11.25], [5.96, 7.95, 11.67], [5.23, 5.38, 11.63], [2.2, 5.23, 11.7], [1.6, 8.02, 11.7], [5.63, 1.33, 13.19], [1.88, 1.33, 13.19], [5.63, 6.63, 13.19], [1.88, 6.63, 13.19], [0.0, 2.65, 13.19], [3.75, 0.0, 13.19], [3.75, 7.49, 13.19], [0.0, 5.77, 13.19], [3.75, 3.12, 13.19], [0.0, 10.15, 13.19], [5.3, 5.31, 14.74], [5.95, 7.96, 14.74], [1.55, 7.96, 14.74], [2.2, 5.31, 14.74], [3.75, 9.28, 15.07], [0.0, 3.98, 15.07], [3.75, 3.98, 15.07], [0.0, 9.28, 15.07], [2.2, 2.65, 15.39], [1.55, 0.0, 15.39], [5.95, 0.0, 15.39], [5.3, 2.65, 15.39], [1.88, 6.63, 16.94], [5.63, 6.63, 16.94], [1.88, 1.33, 16.94], [5.63, 1.33, 16.94], [3.75, 7.96, 16.94], [0.0, 5.31, 16.94], [0.0, 2.19, 16.94], [3.75, 0.46, 16.94], [0.0, 8.42, 16.94], [3.75, 4.84, 16.94], [1.55, 0.0, 18.49], [2.2, 2.65, 18.49], [5.3, 2.65, 18.49], [5.95, 0.0, 18.49], [0.0, 3.98, 18.82], [3.75, 9.28, 18.82], [0.0, 9.28, 18.82], [3.75, 3.98, 18.82], [5.95, 7.96, 19.14], [5.3, 5.31, 19.14], [2.2, 5.31, 19.14], [1.55, 7.96, 19.14], [5.83, 1.14, 20.61], [2.06, 1.59, 20.74], [5.64, 6.6, 20.69], [1.83, 6.62, 20.67], [0.14, 2.63, 20.7], [3.94, 10.5, 20.73], [3.75, 7.46, 20.71], [7.49, 5.77, 20.65], [3.65, 3.23, 20.76], [7.38, 10.12, 20.69], [5.32, 5.24, 22.19], [5.91, 8.01, 22.17], [1.49, 7.99, 22.16], [2.26, 5.42, 22.26], [3.85, 9.06, 22.44], [7.25, 4.04, 22.78], [3.74, 4.05, 22.71], [7.49, 9.28, 22.58], [2.26, 2.62, 22.87], [1.53, 10.57, 22.96], [5.92, 0.05, 22.85], [5.31, 2.82, 23.21], [2.05, 6.43, 24.3], [5.83, 6.89, 24.84], [1.8, 1.35, 24.35], [5.72, 1.26, 24.44], [4.13, 8.39, 24.7], [0.15, 5.45, 24.43], [0.01, 2.26, 24.46], [3.73, 0.93, 24.85], [7.32, 8.51, 24.46], [3.47, 4.85, 24.56], [1.47, 0.2, 25.99], [6.06, 0.04, 25.95], [3.54, 9.66, 26.35], [0.08, 9.29, 26.39], [6.37, 7.59, 26.76], [1.82, 8.19, 26.47], [0.36, 8.62, 38.59], [3.26, 8.62, 38.59], [1.81, 10.39, 38.89], [5.56, 9.32, 37.22], [3.27, 10.09, 35.67], [0.34, 10.09, 35.67], [1.81, 8.31, 35.64], [5.56, 9.27, 34.1], [0.33, 8.42, 32.55], [3.28, 8.42, 32.55], [1.8, 10.23, 32.54], [5.56, 9.27, 31.06], [3.24, 10.02, 29.42], [0.4, 10.02, 29.18], [1.83, 8.19, 29.5], [5.56, 9.06, 28.13], [0.36, 3.31, 38.59], [3.26, 3.31, 38.59], [1.81, 5.08, 38.89], [5.56, 4.02, 37.22], [3.27, 4.78, 35.67], [0.34, 4.78, 35.67], [1.81, 3.0, 35.64], [5.56, 3.97, 34.1], [0.32, 3.11, 32.52], [3.28, 3.11, 32.52], [1.81, 4.89, 32.59], [5.54, 3.93, 30.94], [3.27, 4.71, 29.4], [0.36, 4.69, 29.4], [1.83, 2.93, 29.37], [5.57, 3.8, 27.95], [4.11, 0.66, 38.59], [7.01, 0.66, 38.59], [5.56, 2.43, 38.89], [1.81, 1.37, 37.22], [7.02, 2.13, 35.67], [4.09, 2.13, 35.67], [5.56, 0.35, 35.64], [1.8, 1.31, 34.1], [4.06, 0.48, 32.56], [7.04, 0.47, 32.56], [5.56, 2.28, 32.54], [1.79, 1.26, 30.95], [7.03, 2.04, 29.47], [4.06, 2.03, 29.41], [5.56, 0.28, 29.46], [1.72, 1.46, 27.74], [4.11, 5.97, 38.59], [7.01, 5.97, 38.59], [5.56, 7.74, 38.89], [1.81, 6.67, 37.22], [7.02, 7.44, 35.67], [4.09, 7.43, 35.67], [5.56, 5.65, 35.64], [1.8, 6.62, 34.1], [4.09, 5.76, 32.52], [7.02, 5.75, 32.5], [5.56, 7.57, 32.57], [1.81, 6.53, 31.04], [7.04, 7.33, 29.69], [4.1, 7.32, 29.65], [5.57, 5.55, 29.32], [1.83, 6.61, 27.96]], "largest_force_eV_per_A": 0.047}, "notes_on_the_results": {"warnings": ["Bi₂Sn₂O₇'s bare levels, and so the dipole, are those of its partly filled plane, and may be far from a real surface's. So may the line-up, where the crystals hardly bond.", "Alone, the slab of Pd₃S has rearranged, moving an atom of Pd by 2.1 Å. Its bare levels are that slab's, and the work is measured against it.", "The joined cell is the search's own, and wasn't started again from the lower bare film, so it may not be the lowest. A lower one would have a higher work, and could have another line-up and dipole.", "The comparison with measurements had each search's own bare slabs and joined cell, so it doesn't test a work that is found this way.", "The comparison with measurements had no search of the whole zone, and took every spin–orbit shift from r²SCAN, so it doesn't test how the edges of Bi₂Sn₂O₇ are found here."], "why_null": "Values of work_of_separation_J_per_m2 that aren't known to be sound are left out."}, "run_times": ["structure search with the learned potential PET-MAD and D3 (174 atoms): 886 s on 16 vCPUs (AMD EPYC).", "r²SCAN+rVV10 potentials and edges of a bulk crystal in our DFT code (22 atoms): 18 s on 16 vCPUs (AMD EPYC).", "HSE06 band edges of a bulk crystal in our DFT code (22 atoms): 12 s on 60 vCPUs (AMD EPYC).", "r²SCAN+rVV10 relaxation of a slab in our DFT code, 5 runs (64 to 174 atoms): 51 to 1,022 s each on 16 vCPUs (AMD EPYC, Intel Xeon).", "r²SCAN+rVV10 single point of a slab in our DFT code, 2 runs (174 atoms): 329 s each on 60 vCPUs (Intel Xeon).", "r²SCAN+rVV10 single point of a slab in our DFT code, 3 runs (64 to 110 atoms): 39 to 146 s each on 16 vCPUs (AMD EPYC, Intel Xeon).", "r²SCAN+rVV10 relaxation of the film that starts from the table's slab in our DFT code (64 atoms): 119 s on 16 vCPUs (Intel Xeon).", "r²SCAN+rVV10 single point of the film that starts from the table's slab in our DFT code (64 atoms): 87 s on 16 vCPUs (Intel Xeon).", "HSE06 band edges of Bi₂Sn₂O₇, at listed points and over the zone, in our DFT code (22 atoms): 24 s on 16 vCPUs (AMD EPYC).", "HSE06 band edges of Bi₂Sn₂O₇ over the zone, without and with spin–orbit coupling, each started from r²SCAN, in our DFT code (22 atoms): 488 s on 16 vCPUs (Intel Xeon)."]}